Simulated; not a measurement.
{"property": "nucleation of a metal on a surface: a small cluster, flat against heaped", "metal": "Pd", "atoms": 2, "substrate": "bare β-Si₃N₄(0001)", "series": ["Pd clusters on bare β-Si₃N₄(0001), by the number of atoms", "Clusters of 2 atoms on bare β-Si₃N₄(0001), by the metal", "Clusters of 2 Pd atoms, by the substrate"], "slab": "The slab was cut from the bulk crystal, with five atomic planes. Its lowest layers are held at the bulk's places, and their cut bonds are capped with H. Its top was annealed with the learned potential PET-MAD-S 1.6, and r²SCAN+rVV10 then chose among several forms. Its cell has 123 atoms. This is the cleaved face, whose threefold Si and twofold N atoms have states in the gap. The crystal's own narrow channels run straight through the slab, to its held back. So a structure in which the slab's atoms have moved far can count some of that gain as binding.", "method": "Plane-wave PAW DFT, with a dipole correction, a 2×2 k-mesh and 0.03 eV of Gaussian smearing, from which the energies are extrapolated to none. r²SCAN+rVV10 (cutoff 510 eV) chose the structures. PBEsol (510 eV) and rev-vdW-DF2 (510 eV) relaxed those again wherever they give a value, with no wider search. All are on r²SCAN+rVV10's lattice. HSE06+D3(BJ) (510 eV) gives single points on r²SCAN+rVV10's structures. In the DFT code each final energy had a search for lower electronic states with collinear spins, which doesn't try every magnetic order. There is no spin–orbit, zero-point or thermal term, and no vibrations were calculated. The free atom is in each method's lowest state, which needn't be the real atom's.", "search": "The learned potentials PET-MAD-S v1.6.0 and PET-OMat-S v1.0.0 (with D3) and a third one relaxed 350 random, grown and altered starts, and any that split or came within 4.3 Å of its periodic image was dropped. r²SCAN+rVV10 at 450 eV on a 1×1 k-mesh shifted off Γ began to relax 8 of their low structures, and went on with 4, of which 1 had the full settings. A potential also chose some of the relaxations' steps, but every structure here ends on DFT's own forces (at most 0.06 eV/Å, or 0.08 in the other relaxed methods).", "definitions": "A cluster is heaped if an atom sits on top of others, or stands over 1.2 Å above one and clearly further from the slab, so an upright one counts. Any other is called flat, and can be tilted, puckered or even three-dimensional. Either may be a saddle. One under which a bond of the slab has parted counts apart, as reacted. Reactions, alloying and defects weren't searched for. But for their difference, the energies are of the lower of flat and heaped, and a positive binding is a gain.", "known_errors": "This method missed our own marks against measurements. In r²SCAN+rVV10, dimers' binding on metals had a median error of 47% (0.09 eV; always guessing the measured median gives 34%), too strong in 6 of 14, with the right sign in 10 of 11 changes over 0.1 eV. Lone atoms' binding, nearly all on metals, had a median error of 26% (0.53 eV; always guessing the measured median gives 15%), too strong in 21 of 26, with the right sign in 48 of 62 changes over 0.1 eV. Whether the flat cluster of six is the lower gave the observed wetting in 50 of 59 pairs, and wrongly said 'wets' in 9 and 'does not wet' in 0, while guessing that metals alone are wetted gets 50. No nitride, silica or passivated face was among these. A search of twice the effort from another seed, on 25 random pairs of this sort, ended over 0.1 eV lower for 8 of 129 structures and as much higher for 1 (by at most 1.2 eV, or 11% of that one's binding against free atoms). It found 6 forms that the first hadn't, and missed 3. With a denser mesh (and a metal one layer thicker) or a wider sheet, the binding per atom of 12 clusters of four against free atoms moved by at most 0.09 eV (2%). Heaped less flat moved by at most 0.11 eV (10% of its mean size), but for one case whose new search missed the lowest heap, by 2.0 eV.", "doubts": ["Bulk Pd is magnetic in r²SCAN+rVV10, which the real metal isn't."], "energies_eV": {"binding per atom, against lone adatoms": {"r²SCAN+rVV10": 0.04, "PBEsol": -0.05, "rev-vdW-DF2": 0.02, "HSE06+D3(BJ)": 0.06}, "binding of the last atom, against a lone adatom": {"r²SCAN+rVV10": 0.08, "PBEsol": -0.11, "rev-vdW-DF2": 0.05, "HSE06+D3(BJ)": 0.13}, "energy per atom over the bulk metal": {"r²SCAN+rVV10": 0.06, "PBEsol": -0.02, "rev-vdW-DF2": -0.05}, "binding per atom, against free atoms": {"r²SCAN+rVV10": 4.38, "PBEsol": 4.46, "rev-vdW-DF2": 4.07, "HSE06+D3(BJ)": 3.82}}, "agreement_on_the_sign": {"binding per atom, against lone adatoms": "the methods disagree"}, "forms_not_found": {"heaped": "The potentials' search gave no heaped structure, so DFT tried none."}, "structures_in_r²SCAN+rVV10": {"surface_cell_ang": [[13.16, 0.0], [-6.58, 11.4]], "flat": {"shape": "a line", "raised_atoms": 0, "distances_between_neighbours_ang": [2.67], "each_atom's_nearest_in_the_slab_ang": ["N 2.03, Si 2.28", "N 2.19, N 2.35, Si 2.48, Si 2.51"], "heights_over_the_clean_slab's_highest_atom_but_H_ang": [1.14, 0.36], "largest_move_of_a_slab_atom_but_H_ang": 0.38, "bader_charge_e": -0.03, "atoms'_Hirshfeld_moments_muB": [0.0, 0.0], "moment_of_the_cell_muB": 0.0, "highest_filled_and_lowest_empty_level_on_the_mesh_from_the_vacuum_eV": [-5.57, -4.2], "binding_within_the_cluster_lifted_off_and_frozen_eV": 1.39, "binding_of_that_frozen_cluster_to_the_slab_eV": 7.37, "distance_to_its_periodic_image_ang": 10.7, "atoms_from_its_middle_ang": ["Pd -0.90 0.91 0.39", "Pd 0.90 -0.91 -0.39"], "nearest_slab_atoms_ang": ["N 0.34 1.69 -1.02", "N 2.84 -1.72 -1.00", "Si -1.85 -0.60 -1.03", "N -1.07 -2.06 -0.98", "Si 1.89 -3.06 -1.12", "Si 1.98 1.26 -1.00", "Si -0.58 1.68 -2.48", "N -1.59 0.27 -2.51", "N 2.64 0.63 -2.47", "N 0.89 -3.28 -2.49", "Si 3.36 -0.95 -2.43", "N -3.69 2.04 -0.94", "Si -0.83 -3.00 -2.38"]}}, "states_in_HSE06+D3(BJ)": {"flat": {"moment_of_the_cell_muB": 0.0, "highest_filled_and_lowest_empty_level_on_the_mesh_from_the_vacuum_eV": [-6.05, -3.78]}, "clean slab": {"band_edges_from_the_vacuum_on_a_3x3_mesh_through_Gamma_eV": [-6.75, -3.02]}}, "lone_adatom": {"binding_against_the_free_atom_eV": {"r²SCAN+rVV10": 4.34, "PBEsol": 4.52, "rev-vdW-DF2": 4.05, "HSE06+D3(BJ)": 3.76}, "in_r²SCAN+rVV10": {"each_atom's_nearest_in_the_slab_ang": ["N 2.20, N 2.34, N 2.45, Si 2.46, Si 2.47"], "heights_over_the_clean_slab's_highest_atom_but_H_ang": [0.21], "largest_move_of_a_slab_atom_but_H_ang": 0.29, "bader_charge_e": 0.11, "atoms'_Hirshfeld_moments_muB": [0.0], "moment_of_the_cell_muB": 0.0, "highest_filled_and_lowest_empty_level_on_the_mesh_from_the_vacuum_eV": [-6.0, -3.95]}}, "free_atom's_unpaired_electrons": {"r²SCAN+rVV10": 0.0, "PBEsol": 0.0, "rev-vdW-DF2": 0.0, "HSE06+D3(BJ)": 0.0}, "bulk_metal_cohesive_energy_eV": {"r²SCAN+rVV10": 4.44, "PBEsol": 4.44, "rev-vdW-DF2": 4.02}, "clean_slab_in_r²SCAN+rVV10": {"band_edges_from_the_vacuum_on_a_3x3_mesh_through_Gamma_eV": [-6.19, -3.34]}, "run_times": ["relaxations with a learned potential, and not DFT, 5 runs (124 to 125 atoms): 1 to 18 s each on one shared H100.", "search for a cluster's structures on the learned potential PET-MAD-S v1.6.0, 2 runs (124 to 125 atoms): 388 to 800 s each on 8 vCPUs (AMD EPYC).", "search for a cluster's structures on the learned potential PET-OMat-S v1.0.0, 2 runs (124 to 125 atoms): 273 to 308 s each on 8 vCPUs (AMD EPYC, Intel Xeon).", "r²SCAN+rVV10 points of a first look at a cluster, in the DFT code, 6 runs (124 to 125 atoms): 115 to 300 s each on 8 vCPUs (AMD EPYC, AMD EPYC 9755, Intel Xeon).", "r²SCAN+rVV10 points of a first look at a cluster (first steps chosen on PET-MAD-S v1.6.0, corrected to them), in the DFT code, 4 runs (124 to 125 atoms): 131 to 320 s each on 8 vCPUs (AMD EPYC, AMD EPYC 9755, Intel Xeon).", "r²SCAN+rVV10 points of a first look at a cluster (first steps chosen on PET-OMat-S v1.0.0, corrected to them), in the DFT code, 4 runs (124 to 125 atoms): 134 to 210 s each on 8 vCPUs (AMD EPYC, AMD EPYC 9755).", "r²SCAN+rVV10 points that relax a cluster (first steps chosen on PET-MAD-S v1.6.0, corrected to them), in the DFT code (125 atoms): 69 s on 8 vCPUs (AMD EPYC).", "r²SCAN+rVV10 points that relax a cluster (first steps chosen on PET-OMat-S v1.0.0, corrected to them), in the DFT code (125 atoms): 80 s on 8 vCPUs (Intel Xeon).", "r²SCAN+rVV10 points that relax a cluster, in the DFT code, 2 runs (125 atoms): 183 to 364 s each on 8 vCPUs (AMD EPYC, Intel Xeon).", "r²SCAN+rVV10 points that relax a cluster, with the search for lower states (first steps chosen on PET-OMat-S v1.0.0, corrected to them), in the DFT code (125 atoms): 421 s on 16 vCPUs (Intel Xeon).", "PBEsol points that relax a cluster, with the search for lower states (first steps chosen on PET-OMat-S v1.0.0, corrected to them), in the DFT code (125 atoms): 195 s on 16 vCPUs (Intel Xeon).", "rev-vdW-DF2 points that relax a cluster, with the search for lower states (first steps chosen on PET-OMat-S v1.0.0, corrected to them), in the DFT code (125 atoms): 279 s on 16 vCPUs (Intel Xeon).", "HSE06+D3(BJ) single point of a cluster on its slab, with the search for lower states, in the DFT code (125 atoms): 55 s on one H100.", "r²SCAN+rVV10 single points of a cluster lifted off its slab, with the search for lower states, in the DFT code (2 atoms): 147 s on 8 vCPUs (Intel Xeon).", "r²SCAN+rVV10 relaxation of a clean slab (123 atoms): 102 s on 16 vCPUs (AMD EPYC).", "test of whether clusters break a slab's bonds, on the learned potential PET-MAD-S v1.6.0 (127 atoms): 378 s on 4 vCPUs (Intel Xeon).", "test of whether clusters break a slab's bonds, on the learned potential PET-OMat-S v1.0.0 (127 atoms): 307 s on 4 vCPUs (AMD EPYC).", "drawing of a cluster's random starts, 14 runs (124 to 129 atoms): 3 to 5 s each on 4 vCPUs (AMD EPYC, Intel Xeon).", "r²SCAN+rVV10 points that relax a cluster, with the search for lower states, in the DFT code (124 atoms): 403 s on 16 vCPUs (Intel Xeon).", "PBEsol relaxation of a clean slab, 2 runs (123 atoms): 16 to 69 s each on 16 vCPUs (AMD EPYC).", "PBEsol points that relax a cluster, with the search for lower states, in the DFT code (124 atoms): 208 s on 16 vCPUs (Intel Xeon 6975P-C).", "rev-vdW-DF2 relaxation of a clean slab, 2 runs (123 atoms): 26 to 96 s each on 16 vCPUs (AMD EPYC).", "rev-vdW-DF2 points that relax a cluster, with the search for lower states, in the DFT code (124 atoms): 124 s on 16 vCPUs (AMD EPYC).", "HSE06+D3(BJ) single point of a cluster on its slab, with the search for lower states, in the DFT code (124 atoms): 1,513 s on 32 vCPUs (AMD EPYC 9755).", "r²SCAN+rVV10 single point of a clean slab, with the search for lower states, in the DFT code (123 atoms): 106 s on 16 vCPUs (AMD EPYC).", "r²SCAN+rVV10 states of a free atom in the DFT code (1 atoms): 108 s on 8 vCPUs (AMD EPYC).", "r²SCAN+rVV10 relaxation of a bulk metal in the DFT code (1 atoms): 13 s on 8 vCPUs (AMD EPYC).", "r²SCAN+rVV10 single point of a clean slab, for its band edges, in the DFT code (123 atoms): 8 s on one H200.", "PBEsol single point of a clean slab, with the search for lower states, in the DFT code (123 atoms): 71 s on 16 vCPUs (AMD EPYC).", "PBEsol states of a free atom in the DFT code (1 atoms): 21 s on 8 vCPUs (AMD EPYC).", "PBEsol relaxation of a bulk metal in the DFT code (1 atoms): 9 s on 8 vCPUs (AMD EPYC).", "rev-vdW-DF2 single point of a clean slab, with the search for lower states, in the DFT code (123 atoms): 98 s on 16 vCPUs (AMD EPYC).", "rev-vdW-DF2 states of a free atom in the DFT code (1 atoms): 38 s on 8 vCPUs (AMD EPYC).", "rev-vdW-DF2 relaxation of a bulk metal in the DFT code (1 atoms): 10 s on 8 vCPUs (AMD EPYC).", "HSE06+D3(BJ) single point of a clean slab, with the search for lower states, in the DFT code (123 atoms): 38 s on one H100.", "HSE06+D3(BJ) states of a free atom in the DFT code (1 atoms): 50 s on 8 vCPUs (Intel Xeon).", "HSE06+D3(BJ) single point of a clean slab, for its band edges, in the DFT code (123 atoms): 11 s on one H100."]}